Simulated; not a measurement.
{"series": "Thermal ALD from Mo((CH3)3CN)2(N(CH3)2)2 and O2", "what_changes": "the film or its face", "about": "These values are gathered from the members' own records, and the series may have further members that aren't given here. A pair of members is compared in the methods that have both. The methods disagree on it if two put it in opposite orders, each by more than any stated margin, and it's otherwise too close to tell if one is within that margin. Signs are counted likewise. A percentage is null where the mean size is within the margin. Agreement between methods doesn't show that they're right.", "quantities": [{"quantity": "the lowest temperature at which the film grows, limited or not, in K", "methods_and_checks": ["Our own mean-field simulations of thermal ALD on one face of the film, every 25 °C from 50 to 650 °C, with rate constants from plane-wave DFT: rev-vdW-DF2's structures and vibrations, and each functional's single points. Doses are 10 Pa of the precursor for 2 s and 100 Pa of each co-reactant for 10 s. optB88-vdW is close kin to rev-vdW-DF2, and RPBE has no dispersion, which can give a molecule a false barrier to landing. The model has only the film's own surface and buries free carbon only where a quantity says so, so it can miss the decomposition that ends a real window. It assumes that by-products never return, so that an uphill cycle can run, that a dose of Si or B limits itself, and that just one layer of a compound film can react in a cycle, and mixes freely. It also assumes that H and a co-reactant's own species don't crowd the precursor's, though in DFT's layers they do. Many windows rest on that, so a note gives rev-vdW-DF2's value with shared crowding where it differs. Each cycle has its own list of steps, whose choice can change a carbon-bearing precursor's growth hundreds of times, and decide whether there is any. A full layer can jam, since a step's products need their whole size in it, which can give a false lack of growth. Growth can be very sensitive to those sizes: making one residue 7% smaller cut one cycle's a hundredfold, and giving fragments that differ only in H their own sizes, in place of one, moved some onsets by over 200 K, in several functionals alike. Growth counts as the film's where it's near its composition, the precursor doesn't go on depositing with its residues, and no one foreign solid stays favoured, with over one atom a nm² of its foreign elements on the face, through all the doses (in unlimited growth, the precursor's) of the last cycle, or of most of the last ones where they swing. One usually is after some dose, so a real film may be impure. Growth doesn't count as self-limited where a longer dose of the precursor, or of a co-reactant with Al or Zn, was found to raise the deposit steeply, to several layers. All four functionals put every checked deposition from a halide, a carbonyl or RuO4 too far uphill, by about half of its enthalpy's mean size, so a lack of growth, or etching, may be false even where they agree. This model missed our pass mark against published processes (70% of each outcome right, and temperatures within 50 K, better than guessing their median and 75% in order). So did an earlier version, whose cases guided its changes. It ran at its own doses, on flat faces, and is fitted to no case, but wasn't built blind to any. Growth counted, self-limited or not, at any temperature that the paper tried, unless one foreign solid stayed favoured. The figures are rev-vdW-DF2's. Its new cases are too few for a pass. Of 6 processes that grew the metal, it grew it in 3, but all of those are just old cases with one more dose. In 6 that grew an oxide or a nitride, it grew no metal, but nothing else either. For 7 precursors, its temperatures of decomposition were a mean 219 K from the published ones (42% of the absolute temperature; +162 K with its sign), or 120 K (23%; +40 K) if their carbon can become graphite, against 85 K for guessing their median. Many of the published ones are only upper bounds, and one is disputed. On the old cases, which are no test of the changes, it grew the metal in 19 of the 24 that did (RPBE in 4, and rev-vdW-DF2 in 2 if every adsorbate crowds every other), and wrongly in 3 of the 11 that didn't. It was off by 78 K (16%; +58 K) in 18 lowest reported temperatures of growth, against 47 K for guessing, and by 267 K (50%; +255 K) in 8 of decomposition, or 126 K (24%; +37 K) with graphite, against 86 K. Temperatures outside 50 to 650 °C count as those ends, and without graphite 9 of the 15 precursors didn't decompose below 650 °C. Most of the processes that grew the metal burn the ligands of Ru, Rh or Ir, and none confirms the model's growth from a chloride, or of a silicide or an aluminide. The model also missed our pass mark on published processes for Co, Cu, Ni, Pt, W and four nitrides, with no silicide or aluminide among them. They were listed beforehand, but the model was then changed after runs on closely related cycles, and a few weren't calculated. In rev-vdW-DF2 it grew the metal in 13 of 15 that did (7 if every adsorbate crowds every other, and 4 in RPBE), though two of those were only a Cu precursor's own decomposition. The count stayed at 13 until more of nitrogen's steps were added, which made it 14, but that came after these results had been seen, so the gain is no test. It grew the metal in just 2 of 12 more that had been set aside as poorer tests. It grew a conducting nitride in 2 of 10 that did, and only from 450 °C. Of 28 that gave an oxide, another nitride or nothing, it wrongly grew the conductor in 11 (4 with that crowding), and nothing in 14. With O₂ or O₃ as the only co-reactant, all 12 processes of Co, Cu, Ni and W really gave oxides, but it gave the metal in 7. It was off by a mean 122 K (23% of the absolute temperature; +89 K with its sign) in 11 lowest reported temperatures of growth, most of all on the nitrides, against 79 K for guessing their median. In 11 temperatures of decomposition, many only bounds and none on Cu or Ni, it was off by 264 K (51%; +264 K), or 135 K (26%; +84 K) with graphite, against 66 K. Those figures count as 650 °C the 2 that didn't grow below that, and the 7 that didn't decompose (1 with graphite)."], "members": [{"member": "Mo(110)", "note": "None up to 923 K in RPBE. With shared crowding, none. At 550 °C rev-vdW-DF2 favours solid MoO2 after O2, by 1.39 eV an atom. The model keeps such atoms on top, for another dose to remove, so a real film may be less pure, or that solid. With O2 or O3 alone, all 12 checked published processes of Co, Cu, Ni and W gave oxides, which can't grow in these cycles, so the growth of metallic Mo is probably false. The precursor's carbon has no sink in the model's main runs, so any that stays shuts the face, and limits the growth by assumption. A lack of deposition by the precursor alone, or a window's upper end, is therefore no sign that it's stable. In the other limit, if its carbon can also become graphite with no barrier, which may be too easy, the precursor alone first goes on depositing at 550 °C in rev-vdW-DF2. Only bare C atoms and chains become graphite, so any other fragments can jam the face, and delay that by over 100 K. Near or below the simulated amounts of O*, DFT's layers rebuild the face or react, so their saturation is unsure, and a real face may go on reacting.", "rev-vdW-DF2": 823.0, "r²SCAN+rVV10": 898.0, "optB88-vdW": 823.0}, {"member": "Mo(111)", "note": "None up to 923 K in RPBE. With shared crowding, none. At 425 °C rev-vdW-DF2 favours solid MoC after Mo((CH3)3CN)2(N(CH3)2)2, by 0.26 eV an atom; and MoO2 after O2, by 1.49 eV an atom. The model keeps such atoms on top, for another dose to remove, so a real film may be less pure, or that solid. With O2 or O3 alone, all 12 checked published processes of Co, Cu, Ni and W gave oxides, which can't grow in these cycles, so the growth of metallic Mo is probably false. The precursor's carbon has no sink in the model's main runs, so any that stays shuts the face, and limits the growth by assumption. A lack of deposition by the precursor alone, or a window's upper end, is therefore no sign that it's stable. In the other limit, if its carbon can also become graphite with no barrier, which may be too easy, the precursor alone first goes on depositing at 225 °C in rev-vdW-DF2. Only bare C atoms and chains become graphite, so any other fragments can jam the face, and delay that by over 100 K. MoO3 leaves as fast as its vapour pressure in the model allows at 625 to 650 °C in rev-vdW-DF2; 350 °C in RPBE. That rate is an upper bound, and the pressure can be several powers of ten off, so any etching, onset or end of growth there is unsure. Up to 400 °C the film is etched as MoO3 in only some functionals (350 °C in RPBE), so that may be their error. At 350 °C that gas's vapour pressure is about 1e-16 Pa in rev-vdW-DF2, 1e-20 Pa in r²SCAN+rVV10, 1e-17 Pa in optB88-vdW and 1e-5 Pa in RPBE. Near or below the simulated amounts of O*, DFT's layers rebuild the face or react, so their saturation is unsure, and a real face may go on reacting.", "rev-vdW-DF2": 698.0, "r²SCAN+rVV10": 748.0, "optB88-vdW": 698.0}, {"member": "Mo(321)", "note": "None up to 923 K in RPBE. With shared crowding, none. At 400 °C rev-vdW-DF2 favours solid MoC after Mo((CH3)3CN)2(N(CH3)2)2, by 0.27 eV an atom; and MoO2 after O2, by 1.51 eV an atom. The model keeps such atoms on top, for another dose to remove, so a real film may be less pure, or that solid. With O2 or O3 alone, all 12 checked published processes of Co, Cu, Ni and W gave oxides, which can't grow in these cycles, so the growth of metallic Mo is probably false. In the model all sites are alike, and each fragment and top has the best place that was found, so on this face every site can act as the step's edge, and the terraces have no paths of their own. The precursor's carbon has no sink in the model's main runs, so any that stays shuts the face, and limits the growth by assumption. A lack of deposition by the precursor alone, or a window's upper end, is therefore no sign that it's stable. In the other limit, if its carbon can also become graphite with no barrier, which may be too easy, the precursor alone first goes on depositing at 325 °C in rev-vdW-DF2. Only bare C atoms and chains become graphite, so any other fragments can jam the face, and delay that by over 100 K. Near or below the simulated amounts of C* and O*, DFT's layers rebuild the face or react, so their saturation is unsure, and a real face may go on reacting.", "rev-vdW-DF2": 648.0, "r²SCAN+rVV10": 673.0, "optB88-vdW": 648.0}], "agreement": {"margin": 25.0, "all methods": {"on_each_member's_sign": {"agree": 3, "disagree": 0}, "on_each_pair's_order": {"agree": 3, "disagree": 0}}, "r²SCAN+rVV10 against rev-vdW-DF2": {"on_each_member's_sign": {"agree": 3, "disagree": 0}, "on_each_pair's_order": {"agree": 3, "disagree": 0}, "mean_difference": 50.0, "mean_absolute_difference_as_percent_of_the_mean_size": 6.9, "mean_absolute_difference_in_changes_between_members_as_percent_of_their_mean_size": 28.6}, "optB88-vdW against rev-vdW-DF2": {"on_each_member's_sign": {"agree": 3, "disagree": 0}, "on_each_pair's_order": {"agree": 3, "disagree": 0}, "mean_difference": 0.0, "mean_absolute_difference_as_percent_of_the_mean_size": 0.0, "mean_absolute_difference_in_changes_between_members_as_percent_of_their_mean_size": 0.0}}}, {"quantity": "the lowest temperature at which one dose of the precursor by itself leaves a C atom a nm² in broken ligands, in K", "methods_and_checks": ["Our own mean-field simulations of thermal ALD on one face of the film, every 25 °C from 50 to 650 °C, with rate constants from plane-wave DFT: rev-vdW-DF2's structures and vibrations, and each functional's single points. Doses are 10 Pa of the precursor for 2 s and 100 Pa of each co-reactant for 10 s. optB88-vdW is close kin to rev-vdW-DF2, and RPBE has no dispersion, which can give a molecule a false barrier to landing. The model has only the film's own surface and buries free carbon only where a quantity says so, so it can miss the decomposition that ends a real window. It assumes that by-products never return, so that an uphill cycle can run, that a dose of Si or B limits itself, and that just one layer of a compound film can react in a cycle, and mixes freely. It also assumes that H and a co-reactant's own species don't crowd the precursor's, though in DFT's layers they do. Many windows rest on that, so a note gives rev-vdW-DF2's value with shared crowding where it differs. Each cycle has its own list of steps, whose choice can change a carbon-bearing precursor's growth hundreds of times, and decide whether there is any. A full layer can jam, since a step's products need their whole size in it, which can give a false lack of growth. Growth can be very sensitive to those sizes: making one residue 7% smaller cut one cycle's a hundredfold, and giving fragments that differ only in H their own sizes, in place of one, moved some onsets by over 200 K, in several functionals alike. Growth counts as the film's where it's near its composition, the precursor doesn't go on depositing with its residues, and no one foreign solid stays favoured, with over one atom a nm² of its foreign elements on the face, through all the doses (in unlimited growth, the precursor's) of the last cycle, or of most of the last ones where they swing. One usually is after some dose, so a real film may be impure. Growth doesn't count as self-limited where a longer dose of the precursor, or of a co-reactant with Al or Zn, was found to raise the deposit steeply, to several layers. All four functionals put every checked deposition from a halide, a carbonyl or RuO4 too far uphill, by about half of its enthalpy's mean size, so a lack of growth, or etching, may be false even where they agree. This model missed our pass mark against published processes (70% of each outcome right, and temperatures within 50 K, better than guessing their median and 75% in order). So did an earlier version, whose cases guided its changes. It ran at its own doses, on flat faces, and is fitted to no case, but wasn't built blind to any. Growth counted, self-limited or not, at any temperature that the paper tried, unless one foreign solid stayed favoured. The figures are rev-vdW-DF2's. Its new cases are too few for a pass. Of 6 processes that grew the metal, it grew it in 3, but all of those are just old cases with one more dose. In 6 that grew an oxide or a nitride, it grew no metal, but nothing else either. For 7 precursors, its temperatures of decomposition were a mean 219 K from the published ones (42% of the absolute temperature; +162 K with its sign), or 120 K (23%; +40 K) if their carbon can become graphite, against 85 K for guessing their median. Many of the published ones are only upper bounds, and one is disputed. On the old cases, which are no test of the changes, it grew the metal in 19 of the 24 that did (RPBE in 4, and rev-vdW-DF2 in 2 if every adsorbate crowds every other), and wrongly in 3 of the 11 that didn't. It was off by 78 K (16%; +58 K) in 18 lowest reported temperatures of growth, against 47 K for guessing, and by 267 K (50%; +255 K) in 8 of decomposition, or 126 K (24%; +37 K) with graphite, against 86 K. Temperatures outside 50 to 650 °C count as those ends, and without graphite 9 of the 15 precursors didn't decompose below 650 °C. Most of the processes that grew the metal burn the ligands of Ru, Rh or Ir, and none confirms the model's growth from a chloride, or of a silicide or an aluminide. The model also missed our pass mark on published processes for Co, Cu, Ni, Pt, W and four nitrides, with no silicide or aluminide among them. They were listed beforehand, but the model was then changed after runs on closely related cycles, and a few weren't calculated. In rev-vdW-DF2 it grew the metal in 13 of 15 that did (7 if every adsorbate crowds every other, and 4 in RPBE), though two of those were only a Cu precursor's own decomposition. The count stayed at 13 until more of nitrogen's steps were added, which made it 14, but that came after these results had been seen, so the gain is no test. It grew the metal in just 2 of 12 more that had been set aside as poorer tests. It grew a conducting nitride in 2 of 10 that did, and only from 450 °C. Of 28 that gave an oxide, another nitride or nothing, it wrongly grew the conductor in 11 (4 with that crowding), and nothing in 14. With O₂ or O₃ as the only co-reactant, all 12 processes of Co, Cu, Ni and W really gave oxides, but it gave the metal in 7. It was off by a mean 122 K (23% of the absolute temperature; +89 K with its sign) in 11 lowest reported temperatures of growth, most of all on the nitrides, against 79 K for guessing their median. In 11 temperatures of decomposition, many only bounds and none on Cu or Ni, it was off by 264 K (51%; +264 K), or 135 K (26%; +84 K) with graphite, against 66 K. Those figures count as 650 °C the 2 that didn't grow below that, and the 7 that didn't decompose (1 with graphite)."], "members": [{"member": "Mo(110)", "note": "None up to 923 K in RPBE. Perhaps lower in rev-vdW-DF2, r²SCAN+rVV10 and optB88-vdW. The precursor's carbon has no sink in the model's main runs, so any that stays shuts the face, and limits the growth by assumption. A lack of deposition by the precursor alone, or a window's upper end, is therefore no sign that it's stable. In the other limit, if its carbon can also become graphite with no barrier, which may be too easy, the precursor alone first goes on depositing at 550 °C in rev-vdW-DF2. Only bare C atoms and chains become graphite, so any other fragments can jam the face, and delay that by over 100 K.", "rev-vdW-DF2": 323.0, "r²SCAN+rVV10": 323.0, "optB88-vdW": 323.0}, {"member": "Mo(111)", "note": "None up to 923 K in RPBE. Perhaps lower in rev-vdW-DF2, r²SCAN+rVV10 and optB88-vdW. The precursor's carbon has no sink in the model's main runs, so any that stays shuts the face, and limits the growth by assumption. A lack of deposition by the precursor alone, or a window's upper end, is therefore no sign that it's stable. In the other limit, if its carbon can also become graphite with no barrier, which may be too easy, the precursor alone first goes on depositing at 225 °C in rev-vdW-DF2. Only bare C atoms and chains become graphite, so any other fragments can jam the face, and delay that by over 100 K.", "rev-vdW-DF2": 323.0, "r²SCAN+rVV10": 323.0, "optB88-vdW": 323.0}, {"member": "Mo(321)", "note": "Perhaps lower in rev-vdW-DF2, r²SCAN+rVV10, optB88-vdW and RPBE. In the model all sites are alike, and each fragment and top has the best place that was found, so on this face every site can act as the step's edge, and the terraces have no paths of their own. The precursor's carbon has no sink in the model's main runs, so any that stays shuts the face, and limits the growth by assumption. A lack of deposition by the precursor alone, or a window's upper end, is therefore no sign that it's stable. In the other limit, if its carbon can also become graphite with no barrier, which may be too easy, the precursor alone first goes on depositing at 325 °C in rev-vdW-DF2. Only bare C atoms and chains become graphite, so any other fragments can jam the face, and delay that by over 100 K. Near or below the simulated amounts of C*, DFT's layers rebuild the face or react, so their saturation is unsure, and a real face may go on reacting.", "rev-vdW-DF2": 323.0, "r²SCAN+rVV10": 323.0, "optB88-vdW": 323.0, "RPBE": 323.0}], "agreement": {"margin": 25.0, "all methods but RPBE": {"on_each_member's_sign": {"agree": 3, "disagree": 0}, "on_each_pair's_order": {"agree": 0, "disagree": 0, "too_close_to_tell": 3}}, "all methods": {"on_each_member's_sign": {"agree": 3, "disagree": 0}, "on_each_pair's_order": {"agree": 0, "disagree": 0, "too_close_to_tell": 3}}, "r²SCAN+rVV10 against rev-vdW-DF2": {"on_each_member's_sign": {"agree": 3, "disagree": 0}, "on_each_pair's_order": {"agree": 0, "disagree": 0, "too_close_to_tell": 3}, "mean_difference": 0.0, "mean_absolute_difference_as_percent_of_the_mean_size": 0.0, "mean_absolute_difference_in_changes_between_members_as_percent_of_their_mean_size": null}, "optB88-vdW against rev-vdW-DF2": {"on_each_member's_sign": {"agree": 3, "disagree": 0}, "on_each_pair's_order": {"agree": 0, "disagree": 0, "too_close_to_tell": 3}, "mean_difference": 0.0, "mean_absolute_difference_as_percent_of_the_mean_size": 0.0, "mean_absolute_difference_in_changes_between_members_as_percent_of_their_mean_size": null}}}, {"quantity": "the lowest temperature at which the precursor by itself goes on depositing if its carbon can also become graphite with no barrier, in K", "methods_and_checks": ["Our own mean-field simulations of thermal ALD on one face of the film, every 25 °C from 50 to 650 °C, with rate constants from plane-wave DFT: rev-vdW-DF2's structures and vibrations, and each functional's single points. Doses are 10 Pa of the precursor for 2 s and 100 Pa of each co-reactant for 10 s. optB88-vdW is close kin to rev-vdW-DF2, and RPBE has no dispersion, which can give a molecule a false barrier to landing. The model has only the film's own surface and buries free carbon only where a quantity says so, so it can miss the decomposition that ends a real window. It assumes that by-products never return, so that an uphill cycle can run, that a dose of Si or B limits itself, and that just one layer of a compound film can react in a cycle, and mixes freely. It also assumes that H and a co-reactant's own species don't crowd the precursor's, though in DFT's layers they do. Many windows rest on that, so a note gives rev-vdW-DF2's value with shared crowding where it differs. Each cycle has its own list of steps, whose choice can change a carbon-bearing precursor's growth hundreds of times, and decide whether there is any. A full layer can jam, since a step's products need their whole size in it, which can give a false lack of growth. Growth can be very sensitive to those sizes: making one residue 7% smaller cut one cycle's a hundredfold, and giving fragments that differ only in H their own sizes, in place of one, moved some onsets by over 200 K, in several functionals alike. Growth counts as the film's where it's near its composition, the precursor doesn't go on depositing with its residues, and no one foreign solid stays favoured, with over one atom a nm² of its foreign elements on the face, through all the doses (in unlimited growth, the precursor's) of the last cycle, or of most of the last ones where they swing. One usually is after some dose, so a real film may be impure. Growth doesn't count as self-limited where a longer dose of the precursor, or of a co-reactant with Al or Zn, was found to raise the deposit steeply, to several layers. All four functionals put every checked deposition from a halide, a carbonyl or RuO4 too far uphill, by about half of its enthalpy's mean size, so a lack of growth, or etching, may be false even where they agree. This model missed our pass mark against published processes (70% of each outcome right, and temperatures within 50 K, better than guessing their median and 75% in order). So did an earlier version, whose cases guided its changes. It ran at its own doses, on flat faces, and is fitted to no case, but wasn't built blind to any. Growth counted, self-limited or not, at any temperature that the paper tried, unless one foreign solid stayed favoured. The figures are rev-vdW-DF2's. Its new cases are too few for a pass. Of 6 processes that grew the metal, it grew it in 3, but all of those are just old cases with one more dose. In 6 that grew an oxide or a nitride, it grew no metal, but nothing else either. For 7 precursors, its temperatures of decomposition were a mean 219 K from the published ones (42% of the absolute temperature; +162 K with its sign), or 120 K (23%; +40 K) if their carbon can become graphite, against 85 K for guessing their median. Many of the published ones are only upper bounds, and one is disputed. On the old cases, which are no test of the changes, it grew the metal in 19 of the 24 that did (RPBE in 4, and rev-vdW-DF2 in 2 if every adsorbate crowds every other), and wrongly in 3 of the 11 that didn't. It was off by 78 K (16%; +58 K) in 18 lowest reported temperatures of growth, against 47 K for guessing, and by 267 K (50%; +255 K) in 8 of decomposition, or 126 K (24%; +37 K) with graphite, against 86 K. Temperatures outside 50 to 650 °C count as those ends, and without graphite 9 of the 15 precursors didn't decompose below 650 °C. Most of the processes that grew the metal burn the ligands of Ru, Rh or Ir, and none confirms the model's growth from a chloride, or of a silicide or an aluminide. The model also missed our pass mark on published processes for Co, Cu, Ni, Pt, W and four nitrides, with no silicide or aluminide among them. They were listed beforehand, but the model was then changed after runs on closely related cycles, and a few weren't calculated. In rev-vdW-DF2 it grew the metal in 13 of 15 that did (7 if every adsorbate crowds every other, and 4 in RPBE), though two of those were only a Cu precursor's own decomposition. The count stayed at 13 until more of nitrogen's steps were added, which made it 14, but that came after these results had been seen, so the gain is no test. It grew the metal in just 2 of 12 more that had been set aside as poorer tests. It grew a conducting nitride in 2 of 10 that did, and only from 450 °C. Of 28 that gave an oxide, another nitride or nothing, it wrongly grew the conductor in 11 (4 with that crowding), and nothing in 14. With O₂ or O₃ as the only co-reactant, all 12 processes of Co, Cu, Ni and W really gave oxides, but it gave the metal in 7. It was off by a mean 122 K (23% of the absolute temperature; +89 K with its sign) in 11 lowest reported temperatures of growth, most of all on the nitrides, against 79 K for guessing their median. In 11 temperatures of decomposition, many only bounds and none on Cu or Ni, it was off by 264 K (51%; +264 K), or 135 K (26%; +84 K) with graphite, against 66 K. Those figures count as 650 °C the 2 that didn't grow below that, and the 7 that didn't decompose (1 with graphite)."], "members": [{"member": "Mo(110)", "note": "No temperature can be given in RPBE. The precursor's carbon has no sink in the model's main runs, so any that stays shuts the face, and limits the growth by assumption. A lack of deposition by the precursor alone, or a window's upper end, is therefore no sign that it's stable. In the other limit, if its carbon can also become graphite with no barrier, which may be too easy, the precursor alone first goes on depositing at 550 °C in rev-vdW-DF2. Only bare C atoms and chains become graphite, so any other fragments can jam the face, and delay that by over 100 K.", "rev-vdW-DF2": 823.0, "r²SCAN+rVV10": 873.0, "optB88-vdW": 823.0}, {"member": "Mo(111)", "note": "No temperature can be given in RPBE. The precursor's carbon has no sink in the model's main runs, so any that stays shuts the face, and limits the growth by assumption. A lack of deposition by the precursor alone, or a window's upper end, is therefore no sign that it's stable. In the other limit, if its carbon can also become graphite with no barrier, which may be too easy, the precursor alone first goes on depositing at 225 °C in rev-vdW-DF2. Only bare C atoms and chains become graphite, so any other fragments can jam the face, and delay that by over 100 K.", "rev-vdW-DF2": 498.0, "r²SCAN+rVV10": 523.0, "optB88-vdW": 523.0}, {"member": "Mo(321)", "note": "No temperature can be given in RPBE. With shared crowding, 573 K. In the model all sites are alike, and each fragment and top has the best place that was found, so on this face every site can act as the step's edge, and the terraces have no paths of their own. The precursor's carbon has no sink in the model's main runs, so any that stays shuts the face, and limits the growth by assumption. A lack of deposition by the precursor alone, or a window's upper end, is therefore no sign that it's stable. In the other limit, if its carbon can also become graphite with no barrier, which may be too easy, the precursor alone first goes on depositing at 325 °C in rev-vdW-DF2. Only bare C atoms and chains become graphite, so any other fragments can jam the face, and delay that by over 100 K. Near or below the simulated amounts of C*, DFT's layers rebuild the face or react, so their saturation is unsure, and a real face may go on reacting.", "rev-vdW-DF2": 598.0, "r²SCAN+rVV10": 598.0, "optB88-vdW": 598.0}], "agreement": {"margin": 25.0, "all methods": {"on_each_member's_sign": {"agree": 3, "disagree": 0}, "on_each_pair's_order": {"agree": 3, "disagree": 0}}, "r²SCAN+rVV10 against rev-vdW-DF2": {"on_each_member's_sign": {"agree": 3, "disagree": 0}, "on_each_pair's_order": {"agree": 3, "disagree": 0}, "mean_difference": 25.0, "mean_absolute_difference_as_percent_of_the_mean_size": 3.9, "mean_absolute_difference_in_changes_between_members_as_percent_of_their_mean_size": 15.4}, "optB88-vdW against rev-vdW-DF2": {"on_each_member's_sign": {"agree": 3, "disagree": 0}, "on_each_pair's_order": {"agree": 3, "disagree": 0}, "mean_difference": 8.33, "mean_absolute_difference_as_percent_of_the_mean_size": 1.3, "mean_absolute_difference_in_changes_between_members_as_percent_of_their_mean_size": 7.7}}}, {"quantity": "the width of the film's window of self-limited growth up to 400 °C, in K (25 for each temperature in it)", "methods_and_checks": ["Our own mean-field simulations of thermal ALD on one face of the film, every 25 °C from 50 to 650 °C, with rate constants from plane-wave DFT: rev-vdW-DF2's structures and vibrations, and each functional's single points. Doses are 10 Pa of the precursor for 2 s and 100 Pa of each co-reactant for 10 s. optB88-vdW is close kin to rev-vdW-DF2, and RPBE has no dispersion, which can give a molecule a false barrier to landing. The model has only the film's own surface and buries free carbon only where a quantity says so, so it can miss the decomposition that ends a real window. It assumes that by-products never return, so that an uphill cycle can run, that a dose of Si or B limits itself, and that just one layer of a compound film can react in a cycle, and mixes freely. It also assumes that H and a co-reactant's own species don't crowd the precursor's, though in DFT's layers they do. Many windows rest on that, so a note gives rev-vdW-DF2's value with shared crowding where it differs. Each cycle has its own list of steps, whose choice can change a carbon-bearing precursor's growth hundreds of times, and decide whether there is any. A full layer can jam, since a step's products need their whole size in it, which can give a false lack of growth. Growth can be very sensitive to those sizes: making one residue 7% smaller cut one cycle's a hundredfold, and giving fragments that differ only in H their own sizes, in place of one, moved some onsets by over 200 K, in several functionals alike. Growth counts as the film's where it's near its composition, the precursor doesn't go on depositing with its residues, and no one foreign solid stays favoured, with over one atom a nm² of its foreign elements on the face, through all the doses (in unlimited growth, the precursor's) of the last cycle, or of most of the last ones where they swing. One usually is after some dose, so a real film may be impure. Growth doesn't count as self-limited where a longer dose of the precursor, or of a co-reactant with Al or Zn, was found to raise the deposit steeply, to several layers. All four functionals put every checked deposition from a halide, a carbonyl or RuO4 too far uphill, by about half of its enthalpy's mean size, so a lack of growth, or etching, may be false even where they agree. This model missed our pass mark against published processes (70% of each outcome right, and temperatures within 50 K, better than guessing their median and 75% in order). So did an earlier version, whose cases guided its changes. It ran at its own doses, on flat faces, and is fitted to no case, but wasn't built blind to any. Growth counted, self-limited or not, at any temperature that the paper tried, unless one foreign solid stayed favoured. The figures are rev-vdW-DF2's. Its new cases are too few for a pass. Of 6 processes that grew the metal, it grew it in 3, but all of those are just old cases with one more dose. In 6 that grew an oxide or a nitride, it grew no metal, but nothing else either. For 7 precursors, its temperatures of decomposition were a mean 219 K from the published ones (42% of the absolute temperature; +162 K with its sign), or 120 K (23%; +40 K) if their carbon can become graphite, against 85 K for guessing their median. Many of the published ones are only upper bounds, and one is disputed. On the old cases, which are no test of the changes, it grew the metal in 19 of the 24 that did (RPBE in 4, and rev-vdW-DF2 in 2 if every adsorbate crowds every other), and wrongly in 3 of the 11 that didn't. It was off by 78 K (16%; +58 K) in 18 lowest reported temperatures of growth, against 47 K for guessing, and by 267 K (50%; +255 K) in 8 of decomposition, or 126 K (24%; +37 K) with graphite, against 86 K. Temperatures outside 50 to 650 °C count as those ends, and without graphite 9 of the 15 precursors didn't decompose below 650 °C. Most of the processes that grew the metal burn the ligands of Ru, Rh or Ir, and none confirms the model's growth from a chloride, or of a silicide or an aluminide. The model also missed our pass mark on published processes for Co, Cu, Ni, Pt, W and four nitrides, with no silicide or aluminide among them. They were listed beforehand, but the model was then changed after runs on closely related cycles, and a few weren't calculated. In rev-vdW-DF2 it grew the metal in 13 of 15 that did (7 if every adsorbate crowds every other, and 4 in RPBE), though two of those were only a Cu precursor's own decomposition. The count stayed at 13 until more of nitrogen's steps were added, which made it 14, but that came after these results had been seen, so the gain is no test. It grew the metal in just 2 of 12 more that had been set aside as poorer tests. It grew a conducting nitride in 2 of 10 that did, and only from 450 °C. Of 28 that gave an oxide, another nitride or nothing, it wrongly grew the conductor in 11 (4 with that crowding), and nothing in 14. With O₂ or O₃ as the only co-reactant, all 12 processes of Co, Cu, Ni and W really gave oxides, but it gave the metal in 7. It was off by a mean 122 K (23% of the absolute temperature; +89 K with its sign) in 11 lowest reported temperatures of growth, most of all on the nitrides, against 79 K for guessing their median. In 11 temperatures of decomposition, many only bounds and none on Cu or Ni, it was off by 264 K (51%; +264 K), or 135 K (26%; +84 K) with graphite, against 66 K. Those figures count as 650 °C the 2 that didn't grow below that, and the 7 that didn't decompose (1 with graphite)."], "members": [{"member": "Mo(110)", "note": "With O2 or O3 alone, all 12 checked published processes of Co, Cu, Ni and W gave oxides, which can't grow in these cycles, so the growth of metallic Mo is probably false. The precursor's carbon has no sink in the model's main runs, so any that stays shuts the face, and limits the growth by assumption. A lack of deposition by the precursor alone, or a window's upper end, is therefore no sign that it's stable. In the other limit, if its carbon can also become graphite with no barrier, which may be too easy, the precursor alone first goes on depositing at 550 °C in rev-vdW-DF2. Only bare C atoms and chains become graphite, so any other fragments can jam the face, and delay that by over 100 K. Near or below the simulated amounts of O*, DFT's layers rebuild the face or react, so their saturation is unsure, and a real face may go on reacting.", "rev-vdW-DF2": 0.0, "r²SCAN+rVV10": 0.0, "optB88-vdW": 0.0, "RPBE": 0.0}, {"member": "Mo(111)", "note": "With O2 or O3 alone, all 12 checked published processes of Co, Cu, Ni and W gave oxides, which can't grow in these cycles, so the growth of metallic Mo is probably false. The precursor's carbon has no sink in the model's main runs, so any that stays shuts the face, and limits the growth by assumption. A lack of deposition by the precursor alone, or a window's upper end, is therefore no sign that it's stable. In the other limit, if its carbon can also become graphite with no barrier, which may be too easy, the precursor alone first goes on depositing at 225 °C in rev-vdW-DF2. Only bare C atoms and chains become graphite, so any other fragments can jam the face, and delay that by over 100 K. MoO3 leaves as fast as its vapour pressure in the model allows at 625 to 650 °C in rev-vdW-DF2; 350 °C in RPBE. That rate is an upper bound, and the pressure can be several powers of ten off, so any etching, onset or end of growth there is unsure. Up to 400 °C the film is etched as MoO3 in only some functionals (350 °C in RPBE), so that may be their error. At 350 °C that gas's vapour pressure is about 1e-16 Pa in rev-vdW-DF2, 1e-20 Pa in r²SCAN+rVV10, 1e-17 Pa in optB88-vdW and 1e-5 Pa in RPBE. Near or below the simulated amounts of O*, DFT's layers rebuild the face or react, so their saturation is unsure, and a real face may go on reacting.", "rev-vdW-DF2": 0.0, "r²SCAN+rVV10": 0.0, "optB88-vdW": 0.0, "RPBE": 0.0}, {"member": "Mo(321)", "note": "With shared crowding, 0 K. The precursor's own deposition leaves 0 K of rev-vdW-DF2's window if its carbon can also become graphite with no barrier. At 400 °C rev-vdW-DF2 favours solid MoC after Mo((CH3)3CN)2(N(CH3)2)2, by 0.27 eV an atom; and MoO2 after O2, by 1.51 eV an atom. The model keeps such atoms on top, for another dose to remove, so a real film may be less pure, or that solid. With O2 or O3 alone, all 12 checked published processes of Co, Cu, Ni and W gave oxides, which can't grow in these cycles, so the growth of metallic Mo is probably false. In the model all sites are alike, and each fragment and top has the best place that was found, so on this face every site can act as the step's edge, and the terraces have no paths of their own. The precursor's carbon has no sink in the model's main runs, so any that stays shuts the face, and limits the growth by assumption. A lack of deposition by the precursor alone, or a window's upper end, is therefore no sign that it's stable. In the other limit, if its carbon can also become graphite with no barrier, which may be too easy, the precursor alone first goes on depositing at 325 °C in rev-vdW-DF2. Only bare C atoms and chains become graphite, so any other fragments can jam the face, and delay that by over 100 K. Near or below the simulated amounts of C* and O*, DFT's layers rebuild the face or react, so their saturation is unsure, and a real face may go on reacting.", "rev-vdW-DF2": 50.0, "r²SCAN+rVV10": 25.0, "optB88-vdW": 50.0, "RPBE": 0.0}], "agreement": {"margin": 25.0, "all methods but RPBE": {"on_each_member's_sign": {"agree": 0, "disagree": 0, "too_close_to_tell": 3}, "on_each_pair's_order": {"agree": 0, "disagree": 0, "too_close_to_tell": 3}}, "all methods": {"on_each_member's_sign": {"agree": 0, "disagree": 0, "too_close_to_tell": 3}, "on_each_pair's_order": {"agree": 0, "disagree": 0, "too_close_to_tell": 3}}, "r²SCAN+rVV10 against rev-vdW-DF2": {"on_each_member's_sign": {"agree": 0, "disagree": 0, "too_close_to_tell": 3}, "on_each_pair's_order": {"agree": 0, "disagree": 0, "too_close_to_tell": 3}, "mean_difference": -8.33, "mean_absolute_difference_as_percent_of_the_mean_size": null, "mean_absolute_difference_in_changes_between_members_as_percent_of_their_mean_size": 50.0}, "optB88-vdW against rev-vdW-DF2": {"on_each_member's_sign": {"agree": 1, "disagree": 0, "too_close_to_tell": 2}, "on_each_pair's_order": {"agree": 2, "disagree": 0, "too_close_to_tell": 1}, "mean_difference": 0.0, "mean_absolute_difference_as_percent_of_the_mean_size": null, "mean_absolute_difference_in_changes_between_members_as_percent_of_their_mean_size": 0.0}, "RPBE against rev-vdW-DF2": {"on_each_member's_sign": {"agree": 0, "disagree": 0, "too_close_to_tell": 3}, "on_each_pair's_order": {"agree": 0, "disagree": 0, "too_close_to_tell": 3}, "mean_difference": -16.7, "mean_absolute_difference_as_percent_of_the_mean_size": null, "mean_absolute_difference_in_changes_between_members_as_percent_of_their_mean_size": 100.0}}}]}